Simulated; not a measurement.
{"title": "Ordered monolayers of R–COOH (R = pentafluorophenyl) on bare Ir(111)", "method": "Plane-wave PAW DFT in VASP 6.6.1, at 0 K with no vibrations. rev-vdW-DF2 relaxed the structures, and r²SCAN+rVV10, optB88-vdW and BEEF-vdW are single points on those. The three vdW-DFs use VASP's recommended PAW datasets at 500 eV, and r²SCAN+rVV10 harder ones at 600 eV. The single points have real-space projectors, a dipole correction and on a metal a finer mesh of k-points than the relaxations. Smearing is Gaussian, of 0.15 eV on a metal and otherwise 0.03, and energies are extrapolated to none. At each density, rigid molecules with extended chains were packed from random starts, the learned potential PET-MAD-S with D3 relaxed and varied the best of those, and DFT relaxed the lowest few. The free molecule is the lowest of up to four conformers, with its chain extended. Further searches started with a ring lying flat on the face, and at each density also with an upright molecule beside it. That one had to stay bound to the face.", "known_errors": "This kind of calculation missed our marks against measured monolayers, each of which was compared at its measured density, or else at the one with the lowest energy per molecule. For 33 layers the change of work function was off by 0.5 to 0.6 eV (69 to 87%, by the functional), mostly too negative, which is about as poor as guessing one value. Only 8 of those were measured from a clean face, and there rev-vdW-DF2 was off by 0.4 eV (56%). The tilts of 22 were off by 23° (109%), mostly too large. The thicknesses of 13 were off by 18%, and the densities of 18 by 19%, both mostly too small. The energies are unchecked. A second, harder search of 55 random layers found a packing over 0.1 eV lower for 3 of them, by up to 0.3 eV (16%). It moved their changes of work function, which depend strongly on the packing, by about 0.14 eV (12%) on average, and by up to 1.6 eV. Finer k-points moved 16 layers' energies by at most 0.02 eV (0.3% on average). The layer is a perfect crystal with at most three molecules in its cell, on a flat face. So small a cell can space the heads unevenly, which overstates a layer's crowding. A real layer has disordered chains, domains and pinholes, and may rebuild the face, as thiolates do on Cu, Ag and Au by binding adatoms. The search started from the stated form of the head, with acidic protons free to move, so another form may be lower. No barrier to forming the layer, or to its falling apart, was calculated. The energies leave out the entropy that a gas loses on binding, and any solvent, so they don't by themselves say which density forms. ", "face": {"name": "bare Ir(111)", "made": "The slab was cut from the bulk crystal, with 4 atomic layers. The lowest 2 are held at the bulk's places. It keeps the lattice constants of r²SCAN+rVV10, and was relaxed again in each layer's own cell."}, "molecule": {"formula": "C₇HF₅O₂", "smiles": "OC(=O)c1c(F)c(F)c(F)c(F)c1F", "R": "pentafluorophenyl"}, "equation": "R–COOH → RCOO* + ½ H₂", "notation": "* marks what is on the face, and a negative energy is downhill from the clean face and the gas. A tilt is from the face's normal, and the thickness runs from the clean face's highest atom to each molecule's highest, both other than H, and is averaged over the cell's molecules. The change of work function is that of the vacuum level over the face, against that under the slab.", "layers": [{"molecules_per_nm²": 3.93, "area_per_molecule_Å²": 25.5, "molecules_in_the_cell": 2, "k_points": "5×8", "energy_of_the_equation_per_molecule_eV": {"rev-vdW-DF2": -1.3, "r²SCAN+rVV10": -1.54, "optB88-vdW": -1.55}, "energy_per_area_in_rev-vdW-DF2_eV_per_nm²": -5.1, "change_of_work_function_eV": {"rev-vdW-DF2": -0.44, "r²SCAN+rVV10": -0.46, "optB88-vdW": -0.36, "BEEF-vdW": -0.24}, "work_function_of_the_clean_slab_eV": {"rev-vdW-DF2": 5.79, "r²SCAN+rVV10": 5.64, "optB88-vdW": 5.77, "BEEF-vdW": 5.71}, "tilt_of_each_tail_degrees": [8, 8], "thickness_Å": 8.3, "each_molecule's_bonds_to_the_face_Å": ["O–Ir 2.11, O–Ir 2.11", "O–Ir 2.11, O–Ir 2.11"], "packings_relaxed_with_the_potential": 80, "DFT's_other_packings_above_it_eV_per_molecule": [0.02, 0.02]}, {"molecules_per_nm²": 3.14, "area_per_molecule_Å²": 31.8, "molecules_in_the_cell": 2, "k_points": "5×6", "energy_of_the_equation_per_molecule_eV": {"rev-vdW-DF2": -1.27, "r²SCAN+rVV10": -1.66, "optB88-vdW": -1.29}, "energy_per_area_in_rev-vdW-DF2_eV_per_nm²": -4.0, "change_of_work_function_eV": {"rev-vdW-DF2": 0.66, "r²SCAN+rVV10": 0.73, "optB88-vdW": 0.74, "BEEF-vdW": 0.89}, "work_function_of_the_clean_slab_eV": {"rev-vdW-DF2": 5.79, "r²SCAN+rVV10": 5.64, "optB88-vdW": 5.78, "BEEF-vdW": 5.72}, "tilt_of_each_tail_degrees": [91, 11], "thickness_Å": 6.2, "each_molecule's_bonds_to_the_face_Å": ["O–Ir 2.07, C–Ir 2.11, C–Ir 2.11, C–Ir 2.15, C–Ir 2.15, C–Ir 2.17, C–Ir 2.18", "O–Ir 2.04, O–Ir 2.12"], "packings_relaxed_with_the_potential": 78, "DFT's_other_packings_above_it_eV_per_molecule": [0.08, 0.12, 0.12], "doubts": ["Some of these results are doubtful; see the notes after them."], "notes_on_the_results": {"doubts": ["A ring has leant over, and binds the metal through its own carbons, so its values are unlike an upright layer's, which in BEEF-vdW is often the lower."]}}, {"molecules_per_nm²": 2.62, "area_per_molecule_Å²": 38.2, "molecules_in_the_cell": 2, "k_points": "5×5", "energy_of_the_equation_per_molecule_eV": {"rev-vdW-DF2": -1.54, "r²SCAN+rVV10": -1.88, "optB88-vdW": -1.55}, "energy_per_area_in_rev-vdW-DF2_eV_per_nm²": -4.0, "change_of_work_function_eV": {"rev-vdW-DF2": 0.57, "r²SCAN+rVV10": 0.62, "optB88-vdW": 0.64, "BEEF-vdW": 0.78}, "work_function_of_the_clean_slab_eV": {"rev-vdW-DF2": 5.78, "r²SCAN+rVV10": 5.64, "optB88-vdW": 5.77, "BEEF-vdW": 5.72}, "tilt_of_each_tail_degrees": [90, 8], "thickness_Å": 6.1, "each_molecule's_bonds_to_the_face_Å": ["O–Ir 2.06, C–Ir 2.13, C–Ir 2.13, C–Ir 2.14, C–Ir 2.15, C–Ir 2.15, C–Ir 2.16", "O–Ir 2.06, O–Ir 2.08"], "packings_relaxed_with_the_potential": 68, "doubts": ["Some of these results are doubtful; see the notes after them."], "notes_on_the_results": {"doubts": ["A ring has leant over, and binds the metal through its own carbons, so its values are unlike an upright layer's, which in BEEF-vdW is often the lower."]}}], "between_the_densities": {"molecules_per_nm²_with_the_lowest_energy_per_molecule": {"rev-vdW-DF2": 2.62, "r²SCAN+rVV10": 2.62, "optB88-vdW": 3.93, "BEEF-vdW": 3.93}, "one_density_is_within_0.05_eV_of_the_lowest_in_every_method": false, "energy_of_each_added_molecule_eV": {"from 2.62 to 3.14 per nm²": {"rev-vdW-DF2": 0.1, "r²SCAN+rVV10": -0.6, "optB88-vdW": 0.0, "BEEF-vdW": 1.4}, "from 3.14 to 3.93 per nm²": {"rev-vdW-DF2": -1.4, "r²SCAN+rVV10": -1.0, "optB88-vdW": -2.6, "BEEF-vdW": -3.7}}, "note": "An added molecule's energy is a small difference between two layers, which magnifies their errors several times."}, "structure_of_one_layer": {"molecules_per_nm²": 3.93, "cell_Å": [[-8.133, 4.695, 0.0], [-2.711, -4.695, 0.0], [0.0, 0.0, 30.0]], "atoms_Å": ["Ir -6.78 -0.78 1.00 held", "Ir -5.42 -1.57 3.21 held", "Ir -4.06 -2.35 5.43", "Ir -2.70 -3.14 7.59", "Ir -2.71 -3.13 1.00 held", "Ir -9.49 0.78 3.21 held", "Ir -8.14 0.00 5.46", "Ir -6.79 -0.78 7.59", "Ir -4.07 -0.78 1.00 held", "Ir -2.71 -1.57 3.21 held", "Ir -1.35 -2.35 5.42", "Ir -8.14 1.57 7.67", "Ir -5.42 1.57 1.00 held", "Ir -4.07 0.78 3.21 held", "Ir -2.72 0.00 5.45", "Ir -1.37 -0.78 7.59", "Ir -8.13 1.57 1.00 held", "Ir -6.78 0.78 3.21 held", "Ir -5.41 -0.01 5.42", "Ir -4.07 -0.78 7.67", "Ir -1.36 -0.78 1.00 held", "Ir -8.13 3.13 3.21 held", "Ir -6.78 2.35 5.43", "Ir -5.41 1.56 7.58", "Ir -2.71 1.57 1.00 held", "Ir -1.36 0.78 3.21 held", "Ir 0.01 -0.01 5.42", "Ir -6.79 3.91 7.67", "Ir -6.78 3.91 1.00 held", "Ir -5.42 3.13 3.21 held", "Ir -4.06 2.34 5.42", "Ir -2.71 1.58 7.67", "O -4.16 -0.96 9.77", "C -4.67 -1.99 10.33", "O -5.28 -2.96 9.77", "C -4.53 -2.07 11.81", "C -5.53 -2.64 12.62", "F -6.69 -3.06 12.08", "C -5.38 -2.75 13.99", "F -6.37 -3.28 14.74", "C -4.21 -2.30 14.61", "F -4.05 -2.41 15.93", "C -3.20 -1.73 13.83", "F -2.06 -1.30 14.41", "C -3.37 -1.61 12.45", "F -2.34 -1.09 11.75", "O -6.83 3.69 9.77", "C -7.39 2.69 10.33", "O -8.03 1.74 9.77", "C -7.25 2.61 11.81", "C -7.25 3.76 12.61", "F -7.47 4.98 12.08", "C -7.07 3.69 13.99", "F -7.11 4.82 14.74", "C -6.87 2.45 14.61", "F -6.69 2.38 15.93", "C -6.87 1.30 13.83", "F -6.65 0.10 14.42", "C -7.05 1.38 12.46", "F -6.99 0.22 11.76"]}, "run_times": ["rev-vdW-DF2 relaxation of a molecule in VASP, with the learned potential PET-MAD-S choosing the steps, 2 runs (15 atoms): 304 to 451 s each on 32 vCPUs (AMD EPYC).", "single points of a molecule in VASP, in rev-vdW-DF2, optB88-vdW, BEEF-vdW (15 atoms): 378 s on 32 vCPUs (AMD EPYC).", "single points of a molecule in VASP, in r²SCAN+rVV10 (15 atoms): 400 s on 32 vCPUs (AMD EPYC).", "rev-vdW-DF2 relaxation of a molecule in VASP, with the learned potential PET-MAD-S choosing the steps (2 atoms): 160 s on 8 vCPUs (AMD EPYC).", "single points of a molecule in VASP, in rev-vdW-DF2, optB88-vdW, BEEF-vdW (2 atoms): 206 s on 8 vCPUs (AMD EPYC).", "single points of a molecule in VASP, in r²SCAN+rVV10 (2 atoms): 183 s on 8 vCPUs (AMD EPYC).", "search over packings with the learned potential PET-MAD-S and D3, 5 runs (60 to 76 atoms): 247 to 765 s each on 32 vCPUs (AMD EPYC, Intel Xeon).", "rev-vdW-DF2 relaxation in VASP, with the learned potential PET-MAD-S choosing the steps, 8 runs (60 to 76 atoms): 1,446 to 2,077 s each on 32 vCPUs (AMD EPYC, Intel Xeon).", "rev-vdW-DF2 relaxation in VASP, with the learned potential PET-MAD-S choosing the steps, 15 runs (24 to 48 atoms): 762 to 2,624 s each on 16 vCPUs (AMD EPYC, Intel Xeon).", "single points in VASP, in rev-vdW-DF2, optB88-vdW, BEEF-vdW, 7 runs (60 to 76 atoms): 1,998 to 7,271 s each on 32 vCPUs (AMD EPYC, Intel Xeon).", "single points in VASP, in rev-vdW-DF2, optB88-vdW, BEEF-vdW, 7 runs (32 to 48 atoms): 2,283 to 4,004 s each on 16 vCPUs (AMD EPYC, Intel Xeon).", "single points in VASP, in r²SCAN+rVV10, 6 runs (32 to 76 atoms): 3,310 to 9,643 s each on 32 vCPUs (AMD EPYC, Intel Xeon).", "single points in VASP, in rev-vdW-DF2, with spin, 3 runs (60 to 76 atoms): 819 to 1,037 s each on 32 vCPUs (AMD EPYC, Intel Xeon).", "search over packings with the learned potential PET-MAD-S and D3, 2 runs (38 atoms): 152 to 207 s each on 16 vCPUs (AMD EPYC, Intel Xeon)."]}